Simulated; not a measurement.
{"reaction": "Hf(N(CH3)2)3Cp + CH3 → Hf(CH3NCH2)(N(CH3)2)2Cp + CH4", "what": "Abstraction in the gas: CH3 takes H from C.", "abbreviations": {"Cp": "cyclopentadienyl, C5H5"}, "about": "One reaction of two uncharged molecules in the gas. The first is a precursor for atomic layer or chemical vapour deposition, a fragment of one or the product of its earlier exchanges, and the other a co-reactant, etchant, by-product or radical that it may meet. Such reactions run where doses overlap, and are only analogues of those on a surface. The reaction was listed by rule, so the same pair may react faster in another way, and its molecules may never have been made. Each is taken as a monomer, though some, such as BH3 and many of Al's, dimerise. Formulas show which atoms are joined, and no multiple bonds.", "method": {"program": "PySCF 2.15.1, in Gaussian basis sets with density fitting. Elements beyond Kr have scalar-relativistic core potentials, and lighter ones no relativity.", "search": "The learned potential OrbMol-v2 searched each molecule's shapes, conformers and spins. It sought the path from random guesses with the bonds half made, and by drawing the free molecules together, and followed each saddle down on both sides. Isomers of one complex are taken to interconvert freely.", "structures": "The lowest few forms of each molecule and the lowest path's saddles were relaxed in ωB97X-D3(BJ), in def2-TZVP with def2-SVP on C and H. So were that path's intermediates, and the reactants' complex and the deepest one where the potential binds them by over 34 kJ/mol, in one whole spin. That functional also gave the harmonic vibrations (by finite differences), the dipoles, the Mayer bond orders and the Hirshfeld charges, whose free atoms are spherical, spin-restricted Hartree–Fock ones.", "energies": "Single points on those structures in def2-TZVPD, with no counterpoise correction. ωB97M-V is the main method, and each molecule has the spin that is lowest in it. Open shells are unrestricted, and so is a singlet saddle, pair's complex or molecule with a partly filled d shell, where ωB97X-D3(BJ) finds that lower. Those states were tested for stability only in that functional, from which the others start. The d⁰ molecules of Cr, Ru and Os were tested too, unless a doubt says otherwise, but are taken as open shells only where all four functionals prefer that by 8 kJ/mol or more, since exact exchange favours it. Other singlet molecules are restricted and untested. r²SCAN has no exact exchange, and usually puts barriers too low. Spin–orbit coupling is left out, but for the levels of free O, OH and halogen atoms, which are from separate first-order PBE0 runs in our DFT code.", "thermal_terms": "Ideal gases at 1 bar, of rigid rotors with unscaled harmonic vibrations, each in one conformer. The entropy of modes under about 100 cm⁻¹ is damped by Grimme's formula. All the methods share these terms.", "rates": "Transition-state theory from the free reactants over each saddle, with Eckart's tunnelling. That is in series with their meeting, as hard spheres 5 Å across, and with the products' parting, by detailed balance with such a meeting (or for a single product, with its falling apart at kT/h). They're forward rates, in the limit of high pressure, with any complex in a steady state. An error of 10 kJ/mol changes one eightfold at 300 °C. The shared entropies' error can be tenfold too, and isn't in the spread."}, "known_errors": ["Against measurements on small molecules, ωB97M-V missed three of our five marks. Its reaction enthalpies are off by 7 kJ/mol on average (8%) in 27 cases with no transition metal, which passed, and by 20 (24%) in 14 with one, which missed. Its 16 rates of abstraction are off threefold on average, which passed. Its 12 other rates are off twentyfold, and their changes between like cases by 106%, which missed. The worst are its only two of transition metals: Ti(NMe2)4 with NH3 is ten million times too slow, for no known reason, and Fe(CO)4 with H2, which changes spin, 20,000 times too fast. Its 20 activation energies are off by 7 kJ/mol (42%), which missed. In that order CCSD(T), which lacks that Ti case, is off by 6%, 16%, elevenfold, eightfold and 21%. Four more cases have no calculated rate. Nearly all the rates are of silanes and germanes, and none is of Mo, W, Ru, Rh or Ir, nor of an exchange between centres, a silylation, an addition to an oxo or a transfer of O.", "In 47 random cases with a rate, most of them small, a separate search from other random starts gave one over ten times higher in 1 (2%), by 300,000 times, and over ten times lower in 2.", "DFT refines only the potential's lowest saddle for a stage, unless that fails. "], "molecules": {"Hf(N(CH3)2)3Cp": {"spin": "singlet", "reacting_bonds": ["C–H 1.11 Å, order 0.95"], "charges_e": ["Hf +0.63", "C -0.07"], "dipole_D": 0.23, "symmetry_number": 1}, "CH3": {"spin": "doublet", "dipole_D": 0.0, "symmetry_number": 6}, "Hf(CH3NCH2)(N(CH3)2)2Cp": {"spin": "doublet", "charges_e": ["Hf +0.60"], "dipole_D": 0.84, "symmetry_number": 1}, "CH4": {"spin": "singlet", "reacting_bonds": ["C–H 1.10 Å, order 1.00"], "dipole_D": 0.0, "symmetry_number": 12}}, "reaction_enthalpy_at_298_K_kJ_mol": {"ωB97M-V": -72.5, "PW6B95-D3(BJ)": -80.5, "PBE0-D3(BJ)": -70.4, "r²SCAN-D4": -68.4, "range": "12.1 kJ/mol, 17% of their mean size", "signs": "agree"}, "of_which_zero_point_kJ_mol": 6.6, "reaction_entropy_at_298_K_J_mol_K": -15.3, "ωB97M-V_reaction_free_energy_at_1_bar_kJ_mol": {"100 °C": -67.1, "200 °C": -66.1, "300 °C": -65.0, "400 °C": -63.9}, "paths": [{"whole_spin": "doublet", "tries": 224, "path": "The lowest found. A lower one may exist.", "stages": [{"saddle_between": "the reactants' complex and the products' complex, by descents on the potential, whose saddle is like this one", "imaginary_mode_cm-1": "1306i", "enthalpy_over_the_free_reactants_at_298_K_kJ_mol": {"ωB97M-V": 30.1, "PW6B95-D3(BJ)": 15.2, "PBE0-D3(BJ)": 12.7, "r²SCAN-D4": 12.2, "range": "17.9 kJ/mol, 102% of their mean size", "signs": "agree"}, "of_which_zero_point_kJ_mol": -1.2, "entropy_at_298_K_J_mol_K": -145.5, "parting": ["C–H 1.25 Å, order 0.64"], "forming": ["C–H 1.51 Å, order 0.39"], "charge_on_the_first_reactants_atoms_e": 0.07, "spin_on_them": 0.43, "structure_Å": "Hf 0.00 0.00 0.00; C 2.54 -1.26 -1.38; H 2.43 -2.16 -2.01; H 3.59 -1.23 -1.03; H 2.38 -0.38 -2.03; N 1.60 -1.25 -0.28; C 1.75 -2.41 0.58; H 2.76 -2.45 1.03; H 1.59 -3.36 0.04; H 1.03 -2.38 1.41; C 1.32 0.43 2.80; H 0.67 -0.30 3.58; H 1.77 1.21 3.44; H 2.10 -0.22 2.38; N 0.46 0.95 1.79; C -0.38 2.04 2.25; H -1.00 2.42 1.43; H 0.23 2.89 2.62; H -1.05 1.74 3.08; C -0.53 2.05 -2.49; H -0.77 3.12 -2.30; H 0.04 2.01 -3.44; H -1.48 1.52 -2.65; N 0.21 1.47 -1.40; C 1.47 2.17 -1.19; H 1.32 3.24 -0.92; H 2.05 1.72 -0.36; H 2.12 2.14 -2.09; C -2.35 -0.35 0.88; H -2.63 0.18 1.79; C -2.51 0.13 -0.44; H -2.94 1.09 -0.73; C -1.99 -0.86 -1.32; H -1.95 -0.79 -2.41; C -1.52 -1.95 -0.55; H -1.05 -2.85 -0.93; C -1.73 -1.62 0.82; H -1.47 -2.25 1.68; C -0.23 -1.23 4.35; H 0.06 -2.24 4.00; H 0.01 -1.05 5.41; H -1.23 -0.92 4.05"}], "lowest_complexes_found": [{"what": "the reactants' complex", "enthalpy_over_the_free_reactants_at_298_K_kJ_mol": {"ωB97M-V": -9.8, "PW6B95-D3(BJ)": -10.9, "PBE0-D3(BJ)": -7.9, "r²SCAN-D4": -7.0, "range": "3.9 kJ/mol, 44% of their mean size", "signs": "agree"}, "entropy_at_298_K_J_mol_K": -113.7, "parting": ["C–H 1.11 Å, order 0.95"], "forming": ["C–H 3.07 Å, order 0.00"], "charge_on_the_first_reactants_atoms_e": -0.02, "spin_on_them": 0.04}]}], "rates": {"°C": [100, 200, 300, 400], "log10_rate_constant_cm3_per_molecule_and_s": {"ωB97M-V": [-17.8, -16.9, -16.3, -15.9], "PW6B95-D3(BJ)": [-15.7, -15.3, -15.0, -14.7], "PBE0-D3(BJ)": [-15.4, -15.0, -14.8, -14.5], "r²SCAN-D4": [-15.3, -15.0, -14.7, -14.5], "range": [2.5, 1.9, 1.6, 1.4]}, "ωB97M-V_log10_chance_per_collision": [-8.5, -7.7, -7.2, -6.7], "ωB97M-V_limited_at_300_°C_by": "a saddle", "ωB97M-V_tunnelling_factor_at_the_highest_saddle": [3.2, 2.0, 1.6, 1.4]}, "run_times": ["search over shapes, conformers and spins, with the learned potential OrbMol-v2, 2 runs (37 to 38 atoms): 230 to 502 s each on 16 vCPUs (AMD EPYC).", "ωB97X-D3(BJ) relaxations and vibrations, and single points in four functionals, in PySCF, 2 runs (37 to 38 atoms): 7,710 to 13,772 s each on 16 vCPUs (AMD EPYC).", "search over shapes, conformers and spins, with the learned potential OrbMol-v2, 2 runs (4 to 5 atoms): 9 to 13 s each on 4 vCPUs (AMD EPYC, Intel Xeon).", "ωB97X-D3(BJ) relaxations and vibrations, and single points in four functionals, in PySCF, 2 runs (4 to 5 atoms): 15 to 17 s each on 4 vCPUs (AMD EPYC).", "search for a reaction's path, with the learned potential OrbMol-v2, 2 runs (42 atoms): 2,125 to 2,473 s each on 16 vCPUs (AMD EPYC).", "ωB97X-D3(BJ) saddle search and vibrations, and single points in four functionals, in PySCF (42 atoms): 9,201 s on 32 vCPUs (AMD EPYC).", "ωB97X-D3(BJ) relaxation of a complex, its vibrations, and single points in four functionals, in PySCF (42 atoms): 13,554 s on 32 vCPUs (Intel Xeon)."]}